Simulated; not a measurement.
{"series": "The size of Ag on a site of Al in crystals with a gap, at the charge -2", "what_changes": "the host", "about": "These values are gathered from the members' own records, and the series may have further members that aren't given here. A pair of members is compared in the methods that have both. The methods disagree on it if two put it in opposite orders, each by more than any stated margin, and it's otherwise too close to tell if one is within that margin. Signs are counted likewise. A percentage is null where the mean size is within the margin. Agreement between methods doesn't show that they're right.", "quantities": [{"quantity": "the relaxation volume with the Fermi level tied to the valence band's edge, in Å³", "methods_and_checks": ["Plane-wave PAW DFT, from supercells' stresses, with each method on its own lattice. Against measurements, and as a share of their mean size, HSE06 missed the volumes of 12 dopants in Si, Ge, GaAs and diamond by 20% on average, the pressure shifts of 16 levels in Si, Ge, GaAs and InP by 19%, and the traceless dipoles of 6 defects in Si and diamond by 26%, with every clear sign right. Most of those levels' shifts are largely the band's own. No other host was checked, and so no oxide or nitride."], "members": [{"member": "wurtzite AlN", "HSE06": 11.4, "DD-r²SCAN": 11.4, "r²SCAN": 11.2}, {"member": "α-Al2O3", "HSE06": 15.2, "DD-r²SCAN": 14.9, "r²SCAN": 15.0}], "agreement": {"margin": 0.7, "all methods": {"on_each_member's_sign": {"agree": 2, "disagree": 0}, "on_each_pair's_order": {"agree": 1, "disagree": 0}}, "DD-r²SCAN against HSE06": {"on_each_member's_sign": {"agree": 2, "disagree": 0}, "on_each_pair's_order": {"agree": 1, "disagree": 0}, "mean_difference": -0.15, "mean_absolute_difference_as_percent_of_the_mean_size": 1.1, "mean_absolute_difference_in_changes_between_members_as_percent_of_their_mean_size": 7.9}, "r²SCAN against HSE06": {"on_each_member's_sign": {"agree": 2, "disagree": 0}, "on_each_pair's_order": {"agree": 1, "disagree": 0}, "mean_difference": -0.2, "mean_absolute_difference_as_percent_of_the_mean_size": 1.5, "mean_absolute_difference_in_changes_between_members_as_percent_of_their_mean_size": 0.0}}}]}